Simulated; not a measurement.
{"material": "Fd-3m ZnFe₂O₄(100) on F-43m InAs(100)", "family": "junctions of semiconductors and insulators", "design": {"substrate": "InAs", "film": "ZnFe2O4", "fit": 1}, "method": "One abrupt interface between two stoichiometric slabs in vacuum, at 0 K, with the film strained to the substrate. Indices are on the axes of each space group's standard setting. Each crystal was relaxed beforehand in r²SCAN+rVV10 in VASP. The learned potential PET-MAD ranked its faces and endings, and with D3 chose the arrangement, and but for magnetic metals and some other magnets set the film's thinning and inner displacements and each slab's far face, which DFT holds as they are. r²SCAN+rVV10 in our DFT code (PAW, 480 eV, dipole correction) relaxed up to 6 Å on each side of the interface, and the same atoms of each slab alone, for up to three pairs of endings. The values are those of the pair with the highest work of separation less the cost of its two cuts, which is the potential's less what the bare slabs gain in DFT. Band edges are those of the unstrained bulk crystals in HSE06, plus any spin–orbit shift from r²SCAN in VASP, lined up by the atoms' potentials in each slab's middle, and followed to the interface along any field there.", "check_against_measurements": {"summary": "The valence offsets were compared with published measurements on 103 pairs, whatever face was measured, and the conduction offsets on 40, many of them derived from measured gaps. They were 0.91 and 0.93 eV off (root mean square). Half of the valence offsets were within 0.38 eV, but 19 missed by over 1 eV, and the worst by 3.9 eV. Sorted afterwards, those with a face that is said to be made neutral by a partly filled plane, or with a warning of a field, did no better than predicting no change, and those with a gap of over 6 eV were about 1.2 eV off. The work and the dipole are unchecked. About a fifth of the library was added after this comparison: most of its magnets, ordered alloys and semimetals, every crystal of over 24 atoms, and those with Pr, Nd or a noble gas.", "properties": {"valence offset": {"bar": "missed, with a mean error in a change of 0.92 eV, against a bar of 0.35 and 1.76 for predicting no change", "least_change_taken_as_resolved": "0.95 eV"}, "conduction offset": {"bar": "missed, with a mean error in a change of 0.70 eV, against a bar of 0.35 and 1.42 for predicting no change", "least_change_taken_as_resolved": "0.95 eV"}}}, "known_limit": "Our DFT code often warns that a k-mesh, which is shifted off Γ, lacks the crystal's symmetry. For 107 bulk crystals with that warning, the HSE06 gaps were within 0.1 eV of VASP's. Its effect on the slabs is untested.", "warnings": ["HSE06 can miss a magnet's gap by over 1 eV. It makes those of iron(III)'s and chromium(III)'s oxides too wide, and those of manganese(II)'s compounds too narrow.", "Nothing tests how far the two crystals would react in time, or whether this interface could be grown. Other faces, endings or oxygen contents can give very different values."], "caution": "Some of these results are doubtful; see the notes after them.", "substrate": {"formula": "InAs", "space_group": "F-43m", "lattice_lengths_A": [6.088, 6.088, 6.088], "face": "(100)", "cells_in_the_ending": 2, "outer_planes_before_relaxing": "In, As₂ at 1.5 Å", "on_the_relaxed_bare_face": "each element's outermost atom lies at a depth of 0.0 Å for In and 0.2 Å for As", "hse06_gap_eV": 0.29, "r2scan_rvv10_gap_without_spin_orbit_coupling_eV": 0.12, "spin_orbit_coupling_included": true, "bare_ionisation_energy_eV": 4.78, "bare_electron_affinity_eV": 4.49}, "film": {"formula": "ZnFe2O4", "space_group": "Fd-3m", "lattice_lengths_A": [8.375, 8.375, 8.446], "face": "(100)", "cells_in_the_ending": 1, "outer_planes_before_relaxing": "FeO₂, Zn at 1.1 Å, Fe₂O₄ at 2.2 Å (the cut goes through a plane of Fe₂O₄, and leaves it partly filled, with FeO₂)", "on_the_relaxed_bare_face": "each element's outermost atom lies at a depth of 0.0 Å for O, 0.4 Å for Fe and 1.4 Å for Zn", "space_group_note": "The group is that without the spins. The cell was relaxed in a magnetic order of lower symmetry.", "note": "The lattice lengths are the unstrained crystal's, and the bare levels the strained film's.", "hse06_gap_eV": 2.89, "r2scan_rvv10_gap_without_spin_orbit_coupling_eV": 0.92, "spin_orbit_coupling_included": false, "bare_ionisation_energy_eV": 7.83, "bare_electron_affinity_eV": 4.94}, "fit": "1 cell of ZnFe₂O₄(100) on 2 of InAs(100), with [01-1] along [001], in 37.1 Å² and 109 atoms; the film is strained by +2.8% and +1.9% in the plane and −2.8% along its normal", "values": {"valence_offset_eV": -1.62, "conduction_offset_eV": 0.98, "work_of_separation_J_per_m2": 1.71, "shortest_distance_across_A": 2.13, "interface_dipole_eV": 1.43, "alignment": "straddling (type I), with the lower conduction edge in InAs and the higher valence edge in InAs"}, "standard_errors": {"work_of_separation_J_per_m2": 0.13, "valence_offset_eV": 0.08, "conduction_offset_eV": 0.08, "interface_dipole_eV": 0.28}, "definitions": {"valence_offset_eV": "The film's valence edge less the substrate's.", "conduction_offset_eV": "The film's conduction edge less the substrate's.", "work_of_separation_J_per_m2": "The energy to part the interface into two relaxed slabs, with the film still strained.", "shortest_distance_across_A": "The shortest distance between an atom of the substrate and one of the film.", "interface_dipole_eV": "How far joining raises the film's levels against the substrate's, from where a common vacuum level puts them.", "standard_errors": "Rough allowances for tied endings, a field in a slab, charge in r²SCAN's bands or a semimetal's gap on the k-mesh. They aren't statistical, and leave out the method's own error."}, "search": ["the learned potential PET-MAD, with D3's dispersion, relaxed 64 placings of 4 pairs of endings, and has a work of separation of 1.54 J/m² for this one", "InAs(100) is made neutral by a partly filled outer plane, and ends, before relaxing and in 2 cells of its face, in In, As₂ at 1.5 Å", "ZnFe₂O₄ ends, before relaxing and in one cell of its face, in FeO₂, Zn at 1.1 Å, Fe₂O₄ at 2.2 Å (the cut goes through a plane of Fe₂O₄, and leaves it partly filled, with FeO₂)", "the potential has no spin, and was given Ga in place of Fe"], "other_endings": ["in the same DFT with InAs ending in As, In₂ at 1.5 Å and ZnFe₂O₄ ending in another arrangement of the same planes, which ranks 0.03 J/m² behind: valence offset −1.46 eV, conduction offset +1.14 eV, dipole +0.87 eV and work of separation 1.98 J/m², with a bare ionisation energy of 5.93 eV for InAs, a bare ionisation energy of 8.26 eV for ZnFe₂O₄ and O–In nearest across (its joined cell's furthest atom, of O, moved 0.70 Å; less sure, for a field in a slab, next to no gap in the joined cell, states deep in a bare slab's gap and a rearranged bare slab)", "in the same DFT with ZnFe₂O₄ ending in another arrangement of the same planes, which ranks 0.44 J/m² behind: valence offset −1.91 eV, conduction offset +0.68 eV, dipole +1.57 eV and work of separation 1.21 J/m², with a bare ionisation energy of 8.26 eV for ZnFe₂O₄ and O–In nearest across (its joined cell's furthest atom, of In, moved 0.89 Å; less sure, for charge in r²SCAN's own bands, states deep in a bare slab's gap and a rearranged bare slab)", "another pair of endings ties with the first, in this ranking or in the potential's alone, so its values could have come first"], "bonding": "shortest distance across 2.13 Å (O–In, the film's atom first); contacts within 1.17 times their covalent radii and 0.7 Å of both atoms' shortest: O–In 5.4 per nm² at 2.13–2.18 Å, Fe–As 5.4 per nm² at 2.57–2.68 Å, Zn–As 2.7 per nm² at 2.58 Å, Fe–In 2.7 per nm² at 3.02 Å", "magnetism": ["bulk ZnFe₂O₄ is antiferromagnetic, with 4.1 µB on Fe, which came lowest from 2 collinear starts in VASP's r²SCAN before it was relaxed, by 27 meV for each magnetic atom; longer and non-collinear orders weren't tried, and the real crystal's may differ", "in our DFT code's spheres, which differ from VASP's, its magnetic atoms nearest the interface have 3.4 µB on Fe, against 3.4 µB on Fe at the bare face; inside the slab they have 3.8 to 3.9 µB on Fe", "ZnFe₂O₄'s cells are counted as magnetic ones, and its slab's moments needn't cancel", "ZnFe₂O₄'s edges leave out spin–orbit coupling", "with spins started as in the bulk, the joined cell has 0.0 µB, and its parts 0.0"], "moments_of_the_structures_atoms_bohr_magnetons": [-0.0, -0.0, -0.0, -0.0, -0.0, -0.0, -0.0, -0.0, -0.0, -0.0, -0.0, -0.0, -0.0, -0.0, -0.0, -0.0, -0.0, -0.0, -0.0, -0.0, -0.0, -0.01, -0.01, -0.0, -0.0, -0.02, -0.02, -0.0, -0.05, -0.09, -0.05, -0.01, 0.25, 3.32, 0.41, 0.01, -0.04, 0.15, 3.78, -3.64, -0.13, 0.1, 0.0, -0.18, 0.08, 3.83, -3.83, -0.11, 0.13, -0.0, -0.1, 0.11, 3.84, -3.85, -0.11, 0.1, 0.0, -0.12, 0.12, 3.87, -3.87, -0.13, 0.12, 0.0, -0.1, 0.1, 3.87, -3.87, -0.1, 0.1, -0.0, -0.12, 0.13, 3.87, -3.87, -0.13, 0.12, 0.0, -0.1, 0.1, 3.87, -3.87, -0.1, 0.1, -0.0, -0.12, 0.13, 3.87, -3.88, -0.13, 0.12, 0.0, -0.12, 0.11, 3.86, -3.87, -0.09, 0.17, 0.0, -0.13, 0.12, 3.69, -3.77, -0.11, 0.04, -0.01, -0.29, -3.38, -0.19], "structure": {"cell_A": [[4.305, 4.305, 0.0], [-4.305, 4.305, 0.0], [0.0, 0.0, 60.48]], "symbols": "In As As In In As As In In As As In In As As In In As As In In As As In In As As In In As As In O Fe O Zn O O Fe Fe O O Zn O O Fe Fe O O Zn O O Fe Fe O O Zn O O Fe Fe O O Zn O O Fe Fe O O Zn O O Fe Fe O O Zn O O Fe Fe O O Zn O O Fe Fe O O Zn O O Fe Fe O O Zn O O Fe Fe O O Zn O Fe O", "substrate_atoms": 32, "positions_from_the_learned_potential_A": [[-4.3, 4.3, 7.59], [1.82, 4.31, 7.72], [-1.81, 4.31, 7.72], [2.15, 2.16, 9.32], [-2.15, 2.15, 9.32], [-0.0, 2.15, 10.85], [0.0, 6.46, 10.86], [4.3, 4.3, 12.36], [-0.0, 4.3, 12.36], [2.15, 4.3, 13.89], [-2.15, 4.3, 13.89], [2.15, 2.15, 15.41], [-2.15, 2.15, 15.41], [-0.0, 2.15, 16.93], [0.0, 6.46, 16.93], [-4.3, 4.3, 18.45], [0.0, 4.3, 18.45], [2.15, 4.3, 19.97], [-2.15, 4.3, 19.97], [2.15, 2.15, 21.5], [2.15, 6.46, 21.5], [0.0, 2.15, 23.02], [0.0, 6.46, 23.02], [-4.3, 4.3, 24.54], [0.0, 4.3, 24.54], [2.14, 4.33, 26.04], [-2.14, 4.33, 26.05], [2.07, 2.2, 27.56], [2.12, 6.48, 27.56], [-0.09, 1.71, 29.09], [0.02, 6.63, 29.17], [-0.09, 4.16, 29.91], [-0.11, 4.6, 52.89], [-0.4, 6.25, 52.43], [-0.62, 7.98, 52.55], [0.44, 3.54, 51.45], [-2.62, 4.01, 50.61], [-0.12, 6.36, 50.52], [4.04, 4.22, 50.77], [1.83, 6.45, 50.38], [1.95, 4.44, 50.51], [-0.43, 1.99, 50.62], [-1.43, 5.17, 49.56], [2.05, 6.24, 48.51], [3.92, 4.33, 48.72], [-0.23, 2.01, 48.59], [1.92, 4.19, 48.58], [1.77, 2.16, 48.55], [-0.14, 4.03, 48.53], [0.77, 7.46, 47.6], [1.75, 4.12, 46.65], [-0.1, 2.09, 46.65], [-0.25, 4.18, 46.59], [1.9, 2.03, 46.59], [-2.25, 4.24, 46.54], [-0.41, 6.27, 46.54], [2.98, 5.26, 45.58], [-2.34, 6.18, 44.61], [-0.31, 4.34, 44.61], [-0.25, 6.33, 44.56], [-2.41, 4.18, 44.56], [1.84, 6.49, 44.51], [-0.19, 8.33, 44.51], [0.82, 3.1, 43.54], [-2.56, 4.12, 42.58], [-0.1, 6.39, 42.58], [4.05, 4.18, 42.53], [1.9, 6.33, 42.53], [2.05, 4.24, 42.47], [-0.41, 1.97, 42.47], [-1.33, 5.26, 41.51], [1.96, 6.18, 40.54], [3.99, 4.34, 40.54], [-0.25, 2.03, 40.49], [1.9, 4.18, 40.49], [1.84, 2.18, 40.44], [-0.19, 4.02, 40.44], [0.82, 7.41, 39.47], [1.75, 4.12, 38.51], [-0.1, 2.09, 38.51], [-0.25, 4.18, 38.46], [1.9, 2.03, 38.46], [-2.25, 4.24, 38.41], [-0.41, 6.27, 38.41], [2.98, 5.26, 37.44], [-2.34, 6.18, 36.47], [-0.31, 4.34, 36.47], [-0.25, 6.33, 36.42], [-2.41, 4.18, 36.42], [1.84, 6.49, 36.37], [-0.19, 8.33, 36.37], [0.86, 3.13, 35.45], [-2.53, 4.05, 34.48], [-0.12, 6.44, 34.46], [4.05, 4.17, 34.43], [1.89, 6.34, 34.44], [2.04, 4.33, 34.34], [-0.38, 1.92, 34.46], [-1.28, 5.17, 33.43], [2.07, 6.27, 32.43], [3.99, 4.39, 32.48], [-0.22, 2.1, 32.59], [1.92, 4.25, 32.39], [1.77, 2.12, 32.49], [-0.06, 4.01, 32.35], [0.94, 7.61, 31.35], [1.98, 3.86, 30.54], [-2.27, 6.31, 30.61], [-2.1, 4.5, 30.51]], "relaxed_positions_A": [[-4.3, 4.3, 7.59], [1.82, 4.31, 7.72], [-1.81, 4.31, 7.72], [2.15, 2.16, 9.32], [-2.15, 2.15, 9.32], [-0.0, 2.15, 10.85], [0.0, 6.46, 10.86], [4.3, 4.3, 12.36], [0.0, 4.3, 12.36], [2.15, 4.3, 13.89], [-2.15, 4.3, 13.89], [2.15, 2.15, 15.41], [-2.15, 2.15, 15.41], [0.0, 2.15, 16.93], [0.0, 6.46, 16.93], [-4.3, 4.3, 18.45], [0.0, 4.3, 18.45], [2.15, 4.3, 19.97], [-2.15, 4.3, 19.97], [2.15, 2.15, 21.5], [2.15, 6.46, 21.5], [0.0, 2.15, 23.02], [0.0, 6.46, 23.02], [-4.3, 4.3, 24.54], [0.0, 4.3, 24.54], [2.14, 4.34, 26.04], [-2.14, 4.32, 26.06], [2.08, 2.2, 27.56], [2.1, 6.47, 27.59], [-0.07, 1.68, 29.09], [-0.02, 6.64, 29.17], [-0.11, 4.16, 29.89], [-0.11, 4.6, 52.95], [-0.4, 6.25, 52.5], [-0.61, 7.98, 52.62], [0.45, 3.55, 51.52], [-2.62, 4.01, 50.68], [-0.12, 6.36, 50.58], [4.04, 4.22, 50.84], [1.83, 6.45, 50.44], [1.95, 4.44, 50.58], [-0.43, 1.99, 50.69], [-1.42, 5.17, 49.62], [2.06, 6.24, 48.58], [3.92, 4.33, 48.79], [-0.23, 2.01, 48.66], [1.92, 4.19, 48.65], [1.77, 2.16, 48.61], [-0.14, 4.03, 48.6], [0.78, 7.46, 47.66], [1.75, 4.12, 46.71], [-0.09, 2.09, 46.71], [-0.25, 4.18, 46.66], [1.9, 2.03, 46.66], [-2.25, 4.24, 46.61], [-0.4, 6.27, 46.61], [2.98, 5.26, 45.64], [-2.34, 6.18, 44.68], [-0.31, 4.34, 44.68], [-0.25, 6.33, 44.63], [-2.4, 4.18, 44.63], [1.84, 6.49, 44.57], [-0.19, 8.33, 44.57], [0.83, 3.1, 43.61], [-2.56, 4.12, 42.64], [-0.09, 6.39, 42.64], [4.06, 4.18, 42.59], [1.9, 6.33, 42.59], [2.06, 4.24, 42.54], [-0.4, 1.97, 42.54], [-1.33, 5.26, 41.57], [1.96, 6.18, 40.61], [4.0, 4.34, 40.61], [-0.25, 2.03, 40.56], [1.9, 4.18, 40.56], [1.84, 2.18, 40.51], [-0.19, 4.02, 40.51], [0.83, 7.41, 39.54], [1.75, 4.12, 38.57], [-0.09, 2.09, 38.57], [-0.25, 4.18, 38.52], [1.9, 2.03, 38.52], [-2.25, 4.24, 38.47], [-0.4, 6.27, 38.47], [2.98, 5.26, 37.51], [-2.34, 6.18, 36.54], [-0.31, 4.34, 36.54], [-0.25, 6.33, 36.49], [-2.4, 4.18, 36.49], [1.84, 6.49, 36.44], [-0.19, 8.33, 36.44], [0.87, 3.14, 35.49], [-2.51, 4.06, 34.5], [-0.14, 6.42, 34.48], [4.05, 4.15, 34.44], [1.89, 6.33, 34.45], [2.03, 4.32, 34.39], [-0.36, 1.94, 34.48], [-1.28, 5.18, 33.42], [2.06, 6.29, 32.42], [3.99, 4.36, 32.47], [-0.18, 2.12, 32.58], [1.93, 4.28, 32.34], [1.78, 2.12, 32.47], [-0.07, 4.04, 32.35], [0.93, 7.59, 31.37], [1.96, 3.89, 30.49], [-2.28, 6.28, 30.57], [-2.12, 4.46, 30.52]], "largest_force_eV_per_A": 0.036}, "notes_on_the_results": {"warnings": ["InAs's bare levels, and so the dipole, are those of its partly filled plane, and may be far from a real surface's. So may the line-up, where the crystals hardly bond.", "r²SCAN all but closes InAs's gap, so its edges are less sure.", "ZnFe₂O₄'s bare levels, and so the dipole, are those of its partly filled plane, and may be far from a real surface's. So may the line-up, where the crystals hardly bond.", "Alone, the slab of InAs has rearranged, moving an atom of In by 1.2 Å, much as in the joined cell. Its bare levels are that slab's, and the work is measured against it."]}, "run_times": ["structure search with the learned potential PET-MAD and D3 (109 atoms): 284 s on 16 vCPUs (Intel Xeon).", "r²SCAN+rVV10 potentials and edges of a bulk crystal in our DFT code, 2 runs (2 to 14 atoms): 4 to 14 s each on 16 vCPUs (AMD EPYC).", "HSE06 band edges of a bulk crystal in our DFT code, 2 runs (2 to 14 atoms): 6 to 39 s each on 16 vCPUs (AMD EPYC, Intel Xeon).", "r²SCAN+rVV10 relaxation of a slab in our DFT code, 8 runs (32 to 109 atoms): 38 to 3,298 s each on 16 vCPUs (AMD EPYC, Intel Xeon).", "r²SCAN+rVV10 single point of a slab in our DFT code, 7 runs (32 to 109 atoms): 22 to 865 s each on 16 vCPUs (AMD EPYC, Intel Xeon)."]}